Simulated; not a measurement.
{"what": "One Ar atom of 25 eV hits a free monolayer of h-BN, along the normal, as an ion from a plasma would", "aimed_at": "point 1 of an evenly scattered sequence", "series": "Other records change one of the energy, the projectile, the angle, the aim and the surface.", "method": "Born–Oppenheimer dynamics on r²SCAN forces from plane-wave PAW DFT in VASP, at a cutoff of 400 eV, with the PAW files B_GW, N_GW_new and Ar_GW, the Γ point, Gaussian smearing of 0.08 eV and no dipole correction. Our script moved the atoms by velocity Verlet, with a varying time step. The slab was relaxed in r²SCAN, to forces of 0.01 eV/Å, and starts at rest, with no thermal or zero-point motion. The Ar arrives as a neutral atom with 25 eV far from the surface, and stands for an ion that has been neutralised on its way in. Atoms over 8.1 Å to the side of the first contact have a weak friction, which takes up what would have spread sideways, unless the projectile has touched them or they're off their sites. Spin-polarised states are tried as atoms come loose. They're also tried every 70 steps while a bond is broken. If a trial's state is lower, and the atom or group that gains the moment is loose, that gets the difference back as motion, having been pulled back by too high a state. Otherwise the difference is lost. Whatever comes clear of the slab is taken out of the cell, and its energy is corrected for the rest of its way by calculating it and the slab apart. The run ends 60 fs after the last atom had 1 eV or was on its way out, or at a limit of time or steps. It goes on for up to 510 fs after the hardest collision while a halogen, or a projectile heavier than He, is driven in and most of the energy is potential, since it may then rebound. If a bond has changed, or the slab has gained or lost an atom, it's then relaxed with its back held, which is a sudden quench.", "surface": "The sheet has the bulk crystal's lattice, and hangs free. The cell is B₇₅N₇₅, over 406 Å², and 0.0 Å thick.", "known_errors": "This is one trajectory, and no yield or mean. The first collision changes smoothly with the aim and the energy, but what leaves and what damage stays can change wholly with a shift of a few tenths of an Å, as a real surface's vibrations would bring. The surface is undamaged, where one under a plasma is soon disordered. The electrons stay in their ground state, so an ion's neutralisation energy and any heating of the electrons are left out. The usual cells' sizes and frictions were tested with the learned potential NEP89 and a ZBL repulsion, on 780 impacts of Ar at 25 to 75 eV on 13 surfaces, against cells of about 800 to 1,500 atoms, which for the amorphous ones were wider but no deeper. The projectile's fate was the same in 97%, and the energy that it kept differed by a mean 0.4% of the impact's. Where either cell lost an atom off its top, both lost as many in about 70%. The counts of broken bonds differed by 28% of their mean. The sheet has no substrate, which would stiffen it, and could catch or send back what passes through. This sort of impact hasn't been checked against measurements.", "depths": "Depths count down from the host's top, which is the highest atom of its own elements in the slab at rest, outside any loose molecule, and are negative above that. Bonds are judged by distance.", "first_atoms_near_the_line_of_flight_in_r²SCAN": [{"atom": "B", "depth_Å": 0.0, "off_the_line_by_Å": 0.71, "bonded_to": "3 N", "its_shortest_bond_Å": 1.44, "Bader_charge_e": 2.21}, {"atom": "N", "depth_Å": 0.0, "off_the_line_by_Å": 0.73, "bonded_to": "3 B", "its_shortest_bond_Å": 1.44, "Bader_charge_e": -2.22}, {"atom": "N", "depth_Å": 0.0, "off_the_line_by_Å": 1.88, "bonded_to": "3 B", "its_shortest_bond_Å": 1.44, "Bader_charge_e": -2.22}, {"atom": "B", "depth_Å": 0.0, "off_the_line_by_Å": 1.89, "bonded_to": "3 N", "its_shortest_bond_Å": 1.44, "Bader_charge_e": 2.22}], "outcome_in_r²SCAN": "The Ar is reflected, and keeps 1.08 eV (4.3% of its energy). Nothing else leaves within 192 fs. No bond is left broken or new.", "the_trajectory_in_r²SCAN": {"fs": 192, "steps": 99, "the_projectile's_greatest_depth_Å": -0.79, "its_closest_approaches_Å": {"B": 1.49, "N": 1.79}, "what_came_clear": [{"what": "Ar", "through": "the top", "clear_after_fs": 133, "kinetic_energy_far_away_eV": 1.08, "degrees_from_the_normal": 20, "turned_by_degrees": 160, "cost_of_the_rest_of_its_way_when_taken_out_eV": 0.03}], "greatest_kinetic_energy_of_one_of_the_slab's_atoms_eV": {"B": {"in_the_trajectory": 3.26, "from_a_head-on_collision_of_two_free_atoms": 16.76}, "N": {"in_the_trajectory": 7.19, "from_a_head-on_collision_of_two_free_atoms": 19.22}}, "where_the_energy_is_at_the_end_eV": {"the_motion_of_all_that_left": 1.08, "the_motion_of_all_that_stayed": 11.04, "potential_energy": 11.03, "taken_up_by_friction": 1.98, "lost_by_the_total's_error": -0.13}, "some_steps": {"columns": ["fs", "the projectile's depth, Å", "its kinetic energy, eV", "its nearest atom, Å", "the slab's kinetic energy, eV", "the potential energy, eV"], "rows": [[1.2, -3.42, 25.03, "B 3.49", 0.0, -0.03], [7.1, -2.77, 24.83, "B 2.86", 0.0, 0.16], [13.0, -2.13, 23.06, "B 2.25", 0.05, 1.87], [20.4, -1.42, 13.52, "B 1.66", 2.18, 9.29], [24.6, -1.13, 6.35, "B 1.49", 6.74, 11.91], [42.6, -0.79, 0.12, "B 2.33", 10.4, 14.44], [81.5, -1.25, 0.76, "N 2.89", 12.7, 11.46], [110.1, -1.81, 1.09, "N 3.11", 12.11, 11.57], [150.4, null, null, null, 12.55, 10.83], [192.3, null, null, null, 11.04, 11.03]]}}, "the_hardest_collision": {"about": "The step with the greatest force on the projectile, before anything had left. Its potential energy counts from the slab at rest and the projectile far away, and is a single point in each method on r²SCAN's structures.", "fs": 24.6, "depth_Å": -1.13, "nearest_atom": "B", "distance_Å": 1.49, "r²SCAN_force_eV_per_Å": 26.7, "the_projectile's_kinetic_energy_eV": 6.35, "potential_energy_eV": {"r²SCAN": 11.91, "r²SCAN+rVV10": 11.76, "PBEsol": 11.07, "RPBE": 12.22}, "the_methods'_spread": "1.15 eV, which is 5% of the impact's energy"}, "starting_structure": {"about": "36 atoms at and beneath the first contact, relaxed in r²SCAN. All places are in Cartesian Å, with x and y from the aim, and z from the host's top. The line of flight crosses x = y = 0 at z = 2.00.", "cell": [[18.754, -10.828, 0.0], [0.0, 21.655, 0.0], [0.0, 0.0, 14.0]], "r²SCAN_gap_on_these_k-points_eV": 5.44, "atoms": ["B 0.60 0.39 0.00", "N -0.65 -0.33 0.00", "N 1.85 -0.33 0.00", "B -0.65 -1.77 0.00", "N 0.60 1.84 0.00", "B -1.90 0.39 0.00", "B 1.85 -1.77 0.00", "N 0.60 -2.50 0.00", "B -0.65 2.56 0.00", "N -1.90 1.84 0.00", "B 3.10 0.39 0.00", "N -1.90 -2.50 0.00", "B 1.85 2.56 0.00", "N -3.15 -0.33 0.00", "N 3.10 1.84 0.00", "B -3.15 -1.77 0.00", "N 3.10 -2.50 0.00", "B 0.60 -3.94 0.00", "N -0.65 4.00 0.00", "B -3.15 2.56 0.00", "N 4.35 -0.33 0.00", "B -1.90 -3.94 0.00", "N 1.85 4.00 0.00", "B -4.40 0.39 0.00", "B 4.35 -1.77 0.00", "N -0.65 -4.66 0.00", "B 0.60 4.72 0.00", "N -4.40 1.84 0.00", "B 3.10 -3.94 0.00", "N 1.85 -4.66 0.00", "B 4.35 2.56 0.00", "N -4.40 -2.50 0.00", "B -1.90 4.72 0.00", "N -3.15 4.00 0.00", "B 5.60 0.39 0.00", "N -3.15 -4.66 0.00"]}, "run_times": ["r²SCAN relaxation in VASP (150 atoms): 1,069 s on 32 vCPUs (AMD EPYC).", "single points of a free atom or molecule in VASP, in several spin states (r²SCAN) (1 atoms): 32 s on 16 vCPUs (AMD EPYC).", "a leg of a r²SCAN trajectory in VASP (151 atoms): 7,291 s on 32 vCPUs (AMD EPYC).", "single points in VASP (r²SCAN, r²SCAN+rVV10, PBEsol, RPBE), 2 runs (150 to 151 atoms): 317 to 364 s each on 32 vCPUs (AMD EPYC, Intel Xeon).", "single points of a free atom or molecule in VASP, in several spin states (r²SCAN, r²SCAN+rVV10, PBEsol, RPBE) (1 atoms): 54 s on 16 vCPUs (AMD EPYC).", "r²SCAN single point in VASP, with Bader's charges by critic2 (150 atoms): 297 s on 32 vCPUs (Intel Xeon)."]}